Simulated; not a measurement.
{"material": "Pnma Ca₂Si(100) on R-3m B(10-11)", "family": "junctions of semiconductors and insulators", "design": {"substrate": "B", "film": "Ca2Si", "fit": 1}, "method": "One abrupt interface between two stoichiometric slabs in vacuum, at 0 K, with the film strained to the substrate. Indices are on the axes of each space group's standard setting. Each crystal was relaxed beforehand in r²SCAN+rVV10 in VASP. The learned potential PET-MAD ranked its faces and endings, and with D3 chose the arrangement, and but for magnetic metals and some other magnets set the film's thinning and inner displacements and each slab's far face, which DFT holds as they are. r²SCAN+rVV10 in our DFT code (PAW, 480 eV, dipole correction) relaxed up to 6 Å on each side of the interface, and the same atoms of each slab alone, for up to three pairs of endings. The values are those of the pair with the highest work of separation less the cost of its two cuts, which is the potential's less what the bare slabs gain in DFT. That pair's bare substrate is then looked up in a table, made once beforehand, of the slabs that this library's calculations relaxed for the same cut of that face. The lowest in the same cell and on the same k-mesh is taken, unless one on another mesh, or in a smaller cell that tiles this one, is clearly lower. Any with more paired anions is passed over. The table's slab is run as it stands, in this cell and on this k-mesh, and here it's 0.30 J/m² lower than the search's own. So the work of separation, the substrate's bare levels and the dipole are that slab's. The bare film is the search's own, and may not be its lowest. The field that carries the joined cell's band edges to the interface is still fitted with the search's own slab. Band edges are those of the unstrained bulk crystals in HSE06, plus any spin–orbit shift, lined up by the atoms' potentials in each slab's middle, and followed to the interface along any field there.", "check_against_measurements": {"summary": "The valence offsets were compared with published measurements on 103 pairs, whatever face was measured, and the conduction offsets on 40, many of them derived from measured gaps. They were 0.91 and 0.93 eV off (root mean square). Half of the valence offsets were within 0.38 eV, but 19 missed by over 1 eV, and the worst by 3.9 eV. Sorted afterwards, those with a face that is said to be made neutral by a partly filled plane, or with a warning of a field, did no better than predicting no change, and those with a gap of over 6 eV were about 1.2 eV off. The work and the dipole are unchecked. About a fifth of the library was added after this comparison: most of its magnets, ordered alloys and semimetals, every crystal of over 24 atoms, and those with Pr, Nd or a noble gas.", "properties": {"valence offset": {"bar": "missed, with a mean error in a change of 0.92 eV, against a bar of 0.35 and 1.76 for predicting no change", "least_change_taken_as_resolved": "0.95 eV"}, "conduction offset": {"bar": "missed, with a mean error in a change of 0.70 eV, against a bar of 0.35 and 1.42 for predicting no change", "least_change_taken_as_resolved": "0.95 eV"}}}, "known_limit": "Our DFT code often warns that a k-mesh, which is shifted off Γ, lacks the crystal's symmetry. For 107 bulk crystals with that warning, the HSE06 gaps were within 0.1 eV of VASP's. Its effect on the slabs is untested.", "warnings": ["Nothing tests how far the two crystals would react in time, or whether this interface could be grown. Other faces, endings or oxygen contents can give very different values."], "caution": "Some of these results are doubtful; see the notes after them.", "substrate": {"formula": "B", "space_group": "R-3m", "lattice_lengths_A": [4.896, 4.896, 12.508], "face": "(10-11)", "cells_in_the_ending": 1, "outer_planes_before_relaxing": "B₂, B₂ at 0.6 Å, B₄ at 1.5 Å, B₂ at 2.4 Å", "hse06_gap_eV": 2.05, "r2scan_rvv10_gap_without_spin_orbit_coupling_eV": 1.59, "spin_orbit_coupling_included": false, "bare_ionisation_energy_eV": 5.67, "bare_electron_affinity_eV": 3.62}, "film": {"formula": "Ca2Si", "space_group": "Pnma", "lattice_lengths_A": [7.59, 4.809, 8.998], "face": "(100)", "cells_in_the_ending": 1, "outer_planes_before_relaxing": "Ca, Ca at 1.0 Å, Si₂ at 1.8 Å, Ca at 2.5 Å (the cut goes through a plane of Ca₂, and leaves it partly filled, with Ca)", "on_the_relaxed_bare_face": "each element's outermost atom lies at a depth of 0.0 Å for Ca and 1.1 Å for Si", "note": "The lattice lengths are the unstrained crystal's, and the bare levels the strained film's.", "hse06_gap_eV": 0.68, "r2scan_rvv10_gap_without_spin_orbit_coupling_eV": 0.5, "spin_orbit_coupling_included": false, "bare_ionisation_energy_eV": 2.44, "bare_electron_affinity_eV": 1.77}, "fit": "1 cell of Ca₂Si(100) on 2 of B(10-11), with [010] along [1-210], in 43.1 Å² and 132 atoms; the film is strained by +1.8% and −2.1% in the plane and +0.1% along its normal", "values": {"valence_offset_eV": 0.62, "conduction_offset_eV": -0.75, "work_of_separation_J_per_m2": 2.27, "shortest_distance_across_A": 2.13, "interface_dipole_eV": -2.6, "alignment": "straddling (type I), with the lower conduction edge in Ca₂Si and the higher valence edge in Ca₂Si"}, "standard_errors": {}, "definitions": {"valence_offset_eV": "The film's valence edge less the substrate's.", "conduction_offset_eV": "The film's conduction edge less the substrate's.", "work_of_separation_J_per_m2": "The energy to part the interface into two relaxed slabs, with the film still strained.", "shortest_distance_across_A": "The shortest distance between an atom of the substrate and one of the film.", "interface_dipole_eV": "How far joining raises the film's levels against the substrate's, from where a common vacuum level puts them."}, "search": ["the learned potential PET-MAD, with D3's dispersion, relaxed 32 placings, and has a work of separation of 2.92 J/m² for this one, against its own bare slabs", "B ends, before relaxing and in one cell of its face, in B₂, B₂ at 0.6 Å, B₄ at 1.5 Å, B₂ at 2.4 Å", "Ca₂Si ends, before relaxing and in one cell of its face, in Ca, Ca at 1.0 Å, Si₂ at 1.8 Å, Ca at 2.5 Å (the cut goes through a plane of Ca₂, and leaves it partly filled, with Ca)"], "other_endings": [], "bonding": "shortest distance across 2.13 Å (Si–B, the film's atom first); contacts within 1.17 times their covalent radii and 0.7 Å of both atoms' shortest: Si–B 4.6 per nm² at 2.13–2.19 Å, Ca–B 37.1 per nm² at 2.34–3.00 Å", "structure": {"cell_A": [[4.896, 0.0, 0.0], [0.0, 8.805, 0.0], [0.0, 0.0, 50.4]], "symbols": "B B B B B B B B B B B B B B B B B B B B B B B B B B B B B B B B B B B B B B B B B B B B B B B B B B B B B B B B B B B B B B B B B B B B B B B B B B B B B B B B B B B B B B B B B B B B B B B B Ca Ca Si Si Ca Ca Ca Ca Si Si Ca Ca Ca Ca Si Si Ca Ca Ca Ca Si Si Ca Ca Ca Ca Si Si Ca Ca Ca Ca Si Si Ca Ca", "substrate_atoms": 96, "positions_from_the_learned_potential_A": [[2.45, 1.08, 6.73], [2.45, 2.67, 6.78], [0.9, 1.88, 7.16], [4.0, 1.88, 7.17], [1.56, 0.41, 8.02], [3.34, 0.41, 8.02], [3.32, 3.31, 8.09], [1.57, 3.31, 8.09], [3.89, 1.84, 8.96], [1.01, 1.84, 8.96], [2.45, 0.91, 9.44], [2.45, 2.69, 9.53], [0.0, 2.36, 10.56], [0.0, 4.17, 10.66], [3.45, 3.22, 11.14], [1.44, 3.22, 11.14], [4.03, 1.75, 11.99], [0.87, 1.75, 11.99], [3.32, 0.25, 12.07], [1.58, 0.25, 12.07], [1.44, 3.18, 12.91], [3.45, 3.18, 12.91], [0.0, 2.24, 13.41], [4.9, 4.02, 13.51], [2.45, 3.74, 14.56], [4.9, 1.12, 14.65], [3.45, 0.18, 15.15], [1.44, 0.18, 15.15], [1.58, 3.11, 16.0], [3.32, 3.11, 16.0], [0.87, 1.61, 16.08], [4.03, 1.61, 16.08], [1.44, 0.14, 16.93], [3.45, 0.14, 16.93], [2.45, 3.59, 17.41], [4.9, 1.0, 17.51], [2.45, 0.67, 18.55], [2.45, 2.47, 18.63], [1.01, 1.54, 19.1], [3.88, 1.54, 19.11], [1.58, 0.08, 20.02], [3.31, 0.08, 20.02], [3.33, 2.98, 20.05], [1.57, 2.98, 20.05], [3.99, 1.53, 20.84], [0.9, 1.53, 20.84], [2.44, 0.75, 21.43], [2.44, 2.35, 21.42], [0.0, 5.48, 6.73], [0.0, 7.08, 6.78], [3.34, 6.28, 7.16], [1.55, 6.28, 7.17], [4.01, 4.81, 8.02], [0.89, 4.81, 8.02], [0.88, 7.72, 8.09], [4.02, 7.72, 8.09], [1.44, 6.24, 8.96], [3.46, 6.24, 8.96], [4.9, 5.31, 9.44], [4.9, 7.1, 9.53], [2.45, 6.77, 10.56], [2.45, 8.57, 10.66], [1.0, 7.62, 11.14], [3.89, 7.62, 11.14], [1.58, 6.16, 11.99], [3.32, 6.16, 11.99], [0.87, 4.65, 12.07], [4.03, 4.65, 12.07], [3.89, 7.58, 12.91], [1.0, 7.58, 12.91], [2.45, 6.64, 13.41], [2.45, 8.43, 13.51], [4.9, 8.14, 14.56], [2.45, 5.53, 14.65], [1.0, 4.58, 15.15], [3.89, 4.58, 15.15], [4.03, 7.52, 16.0], [0.87, 7.52, 16.0], [3.32, 6.01, 16.08], [1.58, 6.01, 16.08], [3.89, 4.54, 16.93], [1.0, 4.54, 16.93], [4.9, 8.01, 17.41], [2.45, 5.4, 17.5], [4.9, 5.08, 18.54], [4.89, 6.89, 18.64], [3.47, 5.95, 19.08], [1.43, 5.95, 19.08], [4.03, 4.47, 20.0], [0.86, 4.47, 19.99], [0.88, 7.38, 20.07], [4.01, 7.38, 20.07], [1.51, 5.88, 20.79], [3.38, 5.88, 20.79], [4.89, 5.06, 21.44], [0.0, 6.76, 21.48], [4.89, 2.09, 43.67], [4.88, 5.69, 43.18], [2.44, 3.82, 42.57], [4.89, 8.33, 42.09], [2.45, 0.94, 41.49], [2.44, 6.37, 40.59], [0.0, 3.2, 40.24], [4.89, 8.51, 39.14], [2.44, 1.26, 38.5], [4.89, 5.66, 38.43], [2.44, 4.13, 37.75], [2.45, 7.61, 36.71], [4.89, 1.99, 36.43], [4.89, 5.47, 35.39], [2.44, 3.93, 34.7], [4.89, 8.33, 34.63], [2.44, 1.06, 33.95], [2.44, 6.38, 32.9], [4.89, 3.21, 32.63], [4.89, 8.53, 31.59], [2.44, 1.26, 30.9], [4.89, 5.66, 30.83], [2.44, 4.13, 30.15], [2.45, 7.61, 29.1], [4.89, 1.99, 28.83], [4.89, 5.47, 27.79], [2.44, 3.93, 27.1], [4.89, 8.32, 26.91], [2.44, 1.08, 26.28], [2.44, 6.56, 25.63], [4.89, 3.27, 25.09], [0.0, 0.3, 23.11], [2.45, 1.7, 23.43], [0.0, 5.94, 23.45], [2.45, 4.39, 22.72], [2.45, 7.44, 22.48]], "relaxed_positions_A": [[2.45, 1.08, 6.73], [2.45, 2.67, 6.78], [0.9, 1.88, 7.16], [4.0, 1.88, 7.17], [1.56, 0.41, 8.02], [3.34, 0.41, 8.02], [3.32, 3.31, 8.09], [1.57, 3.31, 8.09], [3.89, 1.84, 8.96], [1.01, 1.84, 8.96], [2.45, 0.91, 9.44], [2.45, 2.69, 9.53], [0.0, 2.36, 10.56], [0.0, 4.17, 10.66], [3.45, 3.22, 11.14], [1.44, 3.22, 11.14], [4.03, 1.75, 11.99], [0.87, 1.75, 11.99], [3.32, 0.25, 12.07], [1.58, 0.25, 12.07], [1.44, 3.18, 12.91], [3.45, 3.18, 12.91], [0.0, 2.24, 13.41], [4.9, 4.02, 13.51], [2.45, 3.74, 14.56], [4.9, 1.12, 14.65], [3.45, 0.18, 15.15], [1.44, 0.18, 15.15], [1.58, 3.11, 16.0], [3.32, 3.11, 16.0], [0.87, 1.61, 16.08], [4.03, 1.61, 16.08], [1.44, 0.14, 16.93], [3.45, 0.14, 16.93], [2.45, 3.6, 17.43], [4.9, 0.98, 17.52], [2.45, 0.7, 18.58], [2.45, 2.5, 18.68], [1.01, 1.53, 19.15], [3.88, 1.53, 19.15], [1.58, 0.09, 20.05], [3.31, 0.09, 20.05], [3.33, 2.98, 20.11], [1.57, 2.98, 20.11], [3.98, 1.53, 20.91], [0.92, 1.53, 20.91], [2.45, 0.75, 21.48], [2.45, 2.37, 21.52], [0.0, 5.48, 6.73], [0.0, 7.08, 6.78], [3.34, 6.28, 7.16], [1.55, 6.28, 7.17], [4.01, 4.81, 8.02], [0.89, 4.81, 8.02], [0.88, 7.72, 8.09], [4.02, 7.72, 8.09], [1.44, 6.24, 8.96], [3.46, 6.24, 8.96], [4.9, 5.31, 9.44], [4.9, 7.1, 9.53], [2.45, 6.77, 10.56], [2.45, 8.57, 10.66], [1.0, 7.62, 11.14], [3.89, 7.62, 11.14], [1.58, 6.16, 11.99], [3.32, 6.16, 11.99], [0.87, 4.65, 12.07], [4.03, 4.65, 12.07], [3.89, 7.58, 12.91], [1.0, 7.58, 12.91], [2.45, 6.64, 13.41], [2.45, 8.43, 13.51], [4.9, 8.14, 14.56], [2.45, 5.53, 14.65], [1.0, 4.58, 15.15], [3.89, 4.58, 15.15], [4.03, 7.52, 16.0], [0.87, 7.52, 16.0], [3.32, 6.01, 16.08], [1.58, 6.01, 16.08], [3.89, 4.54, 16.93], [1.0, 4.54, 16.93], [4.9, 8.01, 17.42], [2.45, 5.38, 17.51], [4.89, 5.09, 18.57], [4.89, 6.9, 18.66], [3.47, 5.93, 19.12], [1.43, 5.93, 19.12], [4.03, 4.47, 20.05], [0.86, 4.47, 20.05], [0.88, 7.39, 20.1], [4.01, 7.39, 20.1], [1.5, 5.9, 20.84], [3.39, 5.9, 20.84], [4.89, 5.08, 21.5], [-0.0, 6.77, 21.52], [4.89, 2.23, 43.92], [4.89, 5.83, 43.42], [2.44, 3.97, 42.81], [4.9, 8.48, 42.34], [2.45, 1.09, 41.74], [2.45, 6.51, 40.84], [0.0, 3.35, 40.49], [4.9, 8.66, 39.38], [2.45, 1.41, 38.75], [4.89, 5.81, 38.68], [2.45, 4.27, 38.0], [2.45, 7.76, 36.95], [4.9, 2.13, 36.68], [4.89, 5.61, 35.64], [2.45, 4.07, 34.95], [4.9, 8.48, 34.88], [2.45, 1.21, 34.19], [2.45, 6.53, 33.15], [4.9, 3.35, 32.88], [4.9, 8.67, 31.83], [2.45, 1.41, 31.15], [4.89, 5.81, 31.08], [2.45, 4.27, 30.39], [2.45, 7.76, 29.35], [4.9, 2.13, 29.08], [4.89, 5.61, 28.03], [2.45, 4.07, 27.35], [4.9, 8.45, 27.18], [2.45, 1.2, 26.38], [2.45, 6.69, 25.77], [4.9, 3.39, 25.28], [-0.0, 0.37, 23.41], [2.45, 1.78, 23.57], [-0.0, 6.05, 23.58], [2.45, 4.43, 22.87], [2.45, 7.48, 22.55]], "largest_force_eV_per_A": 0.073}, "notes_on_the_results": {"warnings": ["The slab of B carries a field, by which its levels are put 0.27 eV lower at the interface than in its middle. The values are less sure for that.", "Alone, the slab of B has states deep in its gap, as a face that isn't fully reconstructed does. Its bare levels, the dipole and the work may therefore be far from a real surface's, and so may the line-up where the crystals hardly bond.", "Ca₂Si's bare levels, and so the dipole, are those of its partly filled plane, and may be far from a real surface's. So may the line-up, where the crystals hardly bond.", "The joined cell has next to no gap in r²SCAN, so the offsets depend on how the states there are filled.", "Alone, the slab of B has rearranged, moving an atom of B by 1.9 Å. Its bare levels are that slab's, and the work is measured against it.", "The method joins the film to the table's slab again only where under 0.5 J/m² of work is left, so this joined cell is the search's own, and may not be the lowest. A lower one would have a higher work, and could have another line-up and dipole.", "The comparison with measurements had each search's own bare slabs and joined cell, so it doesn't test a work that is found this way."]}, "run_times": ["structure search with the learned potential PET-MAD and D3 (132 atoms): 423 s on 16 vCPUs (AMD EPYC).", "r²SCAN+rVV10 potentials and edges of a bulk crystal in our DFT code, 2 runs (12 atoms): 4 to 7 s each on 16 vCPUs (AMD EPYC).", "HSE06 band edges of a bulk crystal in our DFT code, 2 runs (12 atoms): 7 to 19 s each on 16 vCPUs (Intel Xeon).", "r²SCAN+rVV10 relaxation of a slab in our DFT code, 3 runs (36 to 132 atoms): 44 to 397 s each on 16 vCPUs (Intel Xeon).", "r²SCAN+rVV10 single point of a slab in our DFT code, 3 runs (36 to 132 atoms): 31 to 113 s each on 16 vCPUs (Intel Xeon).", "r²SCAN+rVV10 single point of the table's slab in our DFT code (96 atoms): 55 s on 16 vCPUs (Intel Xeon).", "HSE06 band edges of B, at listed points and over the zone, in our DFT code (12 atoms): 10 s on 16 vCPUs (AMD EPYC).", "HSE06 band edges of Ca₂Si, at listed points and over the zone, in our DFT code (12 atoms): 16 s on 16 vCPUs (Intel Xeon)."]}